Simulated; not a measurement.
{"series": "Adsorption of EtSH on NHx-ended nitrides", "what_changes": "the nitride", "about": "These values are gathered from the members' own records, and the series may have further members that aren't given here. A pair of members is compared in the methods that have both. The methods disagree on it if two put it in opposite orders, each by more than any stated margin, and it's otherwise too close to tell if one is within that margin. Signs are counted likewise. A percentage is null where the mean size is within the margin. Agreement between methods doesn't show that they're right.", "quantities": [{"quantity": "adsorption energy, in eV", "methods_and_checks": ["Plane-wave PAW DFT, with one adsorbate in a periodic slab's cell. A learned potential proposed the poses, r²SCAN+rVV10 relaxed the best, and the other functionals took its lowest structure, which they relaxed again on metals and left as it was elsewhere, so another form may be lower in them. Each value is for the lowest structure found in which the adsorbate stays whole, counted from the clean slab and the free adsorbate, and is negative for binding. A member that reacted in every start, or in effect in its lowest structure, is missing. Reactions weren't searched for and no barrier was calculated, so a member with no remark on a lower product may be only metastable too. Members can also differ in their cell, as each one's coverage shows, and unlike surfaces in their slab's thickness and in how fully they're ended."], "members": [{"member": "AlN(0001), with NH₂ on three in four of the top Al atoms and NH₃ on the rest", "note": "1.0 per nm²; hydrogen-bonded; its class is unchecked against measurements", "r²SCAN+rVV10": -0.39, "rev-vdW-DF2": -0.35, "RPBE-D3": -0.41, "HSE06-D3": -0.42, "ωB97M-V": -0.4}, {"member": "β-Si₃N₄(0001) with 6.0 NH₂ and 6.0 NH per nm²", "note": "0.7 per nm²; no bond to the surface; its class is unchecked against measurements", "r²SCAN+rVV10": -0.43, "rev-vdW-DF2": -0.38, "RPBE-D3": -0.43, "HSE06-D3": -0.46, "ωB97M-V": -0.45}, {"member": "TiN(111), with a full layer of NH in the places of the next N", "note": "1.1 per nm²; no bond to the surface; its class is unchecked against measurements", "r²SCAN+rVV10": -0.43, "rev-vdW-DF2": -0.37, "vdW-DF2": -0.36}, {"member": "GaN(0001), with NH₂ on three in four of the top Ga atoms and NH₃ on the rest", "note": "1.0 per nm²; hydrogen-bonded; its class is unchecked against measurements", "r²SCAN+rVV10": -0.4, "rev-vdW-DF2": -0.34, "RPBE-D3": -0.4, "HSE06-D3": -0.42, "ωB97M-V": -0.4}, {"member": "θ-TaN(0001), with a full layer of NH in the places of the next N", "note": "1.1 per nm²; no bond to the surface; its class is unchecked against measurements", "r²SCAN+rVV10": -0.43, "rev-vdW-DF2": -0.36, "vdW-DF2": -0.37}], "agreement": {"margin": 0.05, "all methods": {"on_each_member's_sign": {"agree": 5, "disagree": 0}, "on_each_pair's_order": {"agree": 0, "disagree": 0, "too_close_to_tell": 10}}, "rev-vdW-DF2 against r²SCAN+rVV10": {"on_each_member's_sign": {"agree": 5, "disagree": 0}, "on_each_pair's_order": {"agree": 0, "disagree": 0, "too_close_to_tell": 10}, "mean_difference": 0.056, "mean_absolute_difference_as_percent_of_the_mean_size": 13.5, "mean_absolute_difference_in_changes_between_members_as_percent_of_their_mean_size": null}, "RPBE-D3 against r²SCAN+rVV10": {"on_each_member's_sign": {"agree": 3, "disagree": 0}, "on_each_pair's_order": {"agree": 0, "disagree": 0, "too_close_to_tell": 3}, "mean_difference": -0.00667, "mean_absolute_difference_as_percent_of_the_mean_size": 1.6, "mean_absolute_difference_in_changes_between_members_as_percent_of_their_mean_size": null}, "HSE06-D3 against r²SCAN+rVV10": {"on_each_member's_sign": {"agree": 3, "disagree": 0}, "on_each_pair's_order": {"agree": 0, "disagree": 0, "too_close_to_tell": 3}, "mean_difference": -0.0267, "mean_absolute_difference_as_percent_of_the_mean_size": 6.6, "mean_absolute_difference_in_changes_between_members_as_percent_of_their_mean_size": null}, "ωB97M-V against r²SCAN+rVV10": {"on_each_member's_sign": {"agree": 3, "disagree": 0}, "on_each_pair's_order": {"agree": 0, "disagree": 0, "too_close_to_tell": 3}, "mean_difference": -0.01, "mean_absolute_difference_as_percent_of_the_mean_size": 2.5, "mean_absolute_difference_in_changes_between_members_as_percent_of_their_mean_size": null}, "vdW-DF2 against r²SCAN+rVV10": {"on_each_member's_sign": {"agree": 2, "disagree": 0}, "on_each_pair's_order": {"agree": 0, "disagree": 0, "too_close_to_tell": 1}, "mean_difference": 0.065, "mean_absolute_difference_as_percent_of_the_mean_size": 15.1, "mean_absolute_difference_in_changes_between_members_as_percent_of_their_mean_size": null}}}]}